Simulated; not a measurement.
{"series": "Thermal ALD on Ir(111) with SiH(CH3)3", "what_changes": "the metal's precursor", "about": "These values are gathered from the members' own records, and the series may have further members that aren't given here. A pair of members is compared in the methods that have both. The methods disagree on it if two put it in opposite orders, each by more than any stated margin, and it's otherwise too close to tell if one is within that margin. Signs are counted likewise. A percentage is null where the mean size is within the margin. Agreement between methods doesn't show that they're right.", "quantities": [{"quantity": "the lowest temperature at which the film grows, limited or not, in K", "methods_and_checks": ["Our own mean-field simulations of thermal ALD on one face of the film, every 25 °C from 50 to 650 °C, with rate constants from plane-wave DFT: rev-vdW-DF2's structures and vibrations, and each functional's single points. Doses are 10 Pa of the precursor for 2 s and 100 Pa of each co-reactant for 10 s. optB88-vdW is close kin to rev-vdW-DF2, and RPBE has no dispersion, which can give a molecule a false barrier to landing. The model has only the film's own surface and buries free carbon only where a quantity says so, so it can miss the decomposition that ends a real window. It assumes that by-products never return, so that an uphill cycle can run, that a dose of Si or B limits itself, and that just one layer of a compound film can react in a cycle, and mixes freely. It also assumes that H and a co-reactant's own species don't crowd the precursor's, though in DFT's layers they do. Many windows rest on that, so a note gives rev-vdW-DF2's value with shared crowding where it differs. Each cycle has its own list of steps, whose choice can change a carbon-bearing precursor's growth hundreds of times, and decide whether there is any. A full layer can jam, since a step's products need their whole size in it, which can give a false lack of growth. Growth can be very sensitive to those sizes: making one residue 7% smaller cut one cycle's a hundredfold, and giving fragments that differ only in H their own sizes, in place of one, moved some onsets by over 200 K, in several functionals alike. Growth counts as the film's where it's near its composition, the precursor doesn't go on depositing with its residues, and no one foreign solid stays favoured, with over one atom a nm² of its foreign elements on the face, through all the doses (in unlimited growth, the precursor's) of the last cycle, or of most of the last ones where they swing. One usually is after some dose, so a real film may be impure. Growth doesn't count as self-limited where a longer dose of the precursor, or of a co-reactant with Al or Zn, was found to raise the deposit steeply, to several layers. All four functionals put every checked deposition from a halide, a carbonyl or RuO4 too far uphill, by about half of its enthalpy's mean size, so a lack of growth, or etching, may be false even where they agree. This model missed our pass mark against published processes (70% of each outcome right, and temperatures within 50 K, better than guessing their median and 75% in order). So did an earlier version, whose cases guided its changes. It ran at its own doses, on flat faces, and is fitted to no case, but wasn't built blind to any. Growth counted, self-limited or not, at any temperature that the paper tried, unless one foreign solid stayed favoured. The figures are rev-vdW-DF2's. Its new cases are too few for a pass. Of 6 processes that grew the metal, it grew it in 3, but all of those are just old cases with one more dose. In 6 that grew an oxide or a nitride, it grew no metal, but nothing else either. For 7 precursors, its temperatures of decomposition were a mean 219 K from the published ones (42% of the absolute temperature; +162 K with its sign), or 120 K (23%; +40 K) if their carbon can become graphite, against 85 K for guessing their median. Many of the published ones are only upper bounds, and one is disputed. On the old cases, which are no test of the changes, it grew the metal in 19 of the 24 that did (RPBE in 4, and rev-vdW-DF2 in 2 if every adsorbate crowds every other), and wrongly in 3 of the 11 that didn't. It was off by 78 K (16%; +58 K) in 18 lowest reported temperatures of growth, against 47 K for guessing, and by 267 K (50%; +255 K) in 8 of decomposition, or 126 K (24%; +37 K) with graphite, against 86 K. Temperatures outside 50 to 650 °C count as those ends, and without graphite 9 of the 15 precursors didn't decompose below 650 °C. Most of the processes that grew the metal burn the ligands of Ru, Rh or Ir, and none confirms the model's growth from a chloride, or of a silicide or an aluminide. The model also missed our pass mark on published processes for Co, Cu, Ni, Pt, W and four nitrides, with no silicide or aluminide among them. They were listed beforehand, but the model was then changed after runs on closely related cycles, and a few weren't calculated. In rev-vdW-DF2 it grew the metal in 13 of 15 that did (7 if every adsorbate crowds every other, and 4 in RPBE), though two of those were only a Cu precursor's own decomposition. The count stayed at 13 until more of nitrogen's steps were added, which made it 14, but that came after these results had been seen, so the gain is no test. It grew the metal in just 2 of 12 more that had been set aside as poorer tests. It grew a conducting nitride in 2 of 10 that did, and only from 450 °C. Of 28 that gave an oxide, another nitride or nothing, it wrongly grew the conductor in 11 (4 with that crowding), and nothing in 14. With O₂ or O₃ as the only co-reactant, all 12 processes of Co, Cu, Ni and W really gave oxides, but it gave the metal in 7. It was off by a mean 122 K (23% of the absolute temperature; +89 K with its sign) in 11 lowest reported temperatures of growth, most of all on the nitrides, against 79 K for guessing their median. In 11 temperatures of decomposition, many only bounds and none on Cu or Ni, it was off by 264 K (51%; +264 K), or 135 K (26%; +84 K) with graphite, against 66 K. Those figures count as 650 °C the 2 that didn't grow below that, and the 7 that didn't decompose (1 with graphite)."], "members": [{"member": "Ir(C2H4)2(acac)", "note": "None up to 923 K in rev-vdW-DF2, r²SCAN+rVV10, optB88-vdW and RPBE. The cycles already deposit from 623 K in rev-vdW-DF2 (solid C), 623 K in r²SCAN+rVV10 (solid C) and 573 K in optB88-vdW (solid C), and only the favouring of that solid keeps this from counting. How much of it would form wasn't calculated. The precursor's carbon has no sink in the model's main runs, so any that stays shuts the face, and limits the growth by assumption. A lack of deposition by the precursor alone, or a window's upper end, is therefore no sign that it's stable. In the other limit, if its carbon can also become graphite with no barrier, which may be too easy, the precursor alone first goes on depositing at 150 °C in rev-vdW-DF2. Only bare C atoms and chains become graphite, so any other fragments can jam the face, and delay that by over 100 K."}, {"member": "Ir(Me-amd)(CO)2", "note": "None up to 923 K in rev-vdW-DF2, r²SCAN+rVV10, optB88-vdW and RPBE. The cycles already deposit from 448 K in rev-vdW-DF2 (solid C), 548 K in r²SCAN+rVV10 (solid C) and 448 K in optB88-vdW (solid C), and only the favouring of that solid keeps this from counting. How much of it would form wasn't calculated. The precursor's carbon has no sink in the model's main runs, so any that stays shuts the face, and limits the growth by assumption. A lack of deposition by the precursor alone, or a window's upper end, is therefore no sign that it's stable. In the other limit, if its carbon can also become graphite with no barrier, which may be too easy, the precursor alone first goes on depositing at 175 °C in rev-vdW-DF2. Only bare C atoms and chains become graphite, so any other fragments can jam the face, and delay that by over 100 K."}, {"member": "Ir(acac)(CO)2", "note": "None up to 923 K in rev-vdW-DF2, r²SCAN+rVV10, optB88-vdW and RPBE. The cycles already deposit from 548 K in rev-vdW-DF2 (solid C), 598 K in r²SCAN+rVV10 (solid C) and 573 K in optB88-vdW (solid C), and only the favouring of that solid keeps this from counting. How much of it would form wasn't calculated. The precursor's carbon has no sink in the model's main runs, so any that stays shuts the face, and limits the growth by assumption. A lack of deposition by the precursor alone, or a window's upper end, is therefore no sign that it's stable. In the other limit, if its carbon can also become graphite with no barrier, which may be too easy, the precursor alone first goes on depositing at 175 °C in rev-vdW-DF2. Only bare C atoms and chains become graphite, so any other fragments can jam the face, and delay that by over 100 K."}, {"member": "Ir(acac)3", "note": "None up to 923 K in rev-vdW-DF2, r²SCAN+rVV10, optB88-vdW and RPBE. The precursor's carbon has no sink in the model's main runs, so any that stays shuts the face, and limits the growth by assumption. A lack of deposition by the precursor alone, or a window's upper end, is therefore no sign that it's stable. In the other limit, if its carbon can also become graphite with no barrier, which may be too easy, the precursor alone first goes on depositing at 225 °C in rev-vdW-DF2. Only bare C atoms and chains become graphite, so any other fragments can jam the face, and delay that by over 100 K."}, {"member": "Ir(hfac)(CO)2", "note": "None up to 923 K in rev-vdW-DF2, r²SCAN+rVV10, optB88-vdW and RPBE. The precursor's carbon has no sink in the model's main runs, so any that stays shuts the face, and limits the growth by assumption. A lack of deposition by the precursor alone, or a window's upper end, is therefore no sign that it's stable. In the other limit, if its carbon can also become graphite with no barrier, which may be too easy, the precursor alone still stops up to 650 °C in rev-vdW-DF2. Other residues, or fragments that don't reach bare C, can still shut the face, so that is no sign of stability either."}, {"member": "IrCl(CO)3", "note": "None up to 923 K in rev-vdW-DF2, r²SCAN+rVV10 and optB88-vdW. With shared crowding, 473 K. The cycles already deposit from 423 K in rev-vdW-DF2 (solid C), 448 K in r²SCAN+rVV10 (solid C) and 398 K in optB88-vdW (solid C), and only the favouring of that solid keeps this from counting. How much of it would form wasn't calculated. The precursor's carbon has no sink in the model's main runs, so any that stays shuts the face, and limits the growth by assumption. A lack of deposition by the precursor alone, or a window's upper end, is therefore no sign that it's stable. In the other limit, if its carbon can also become graphite with no barrier, which may be too easy, the precursor alone first goes on depositing at 200 °C in rev-vdW-DF2. Only bare C atoms and chains become graphite, so any other fragments can jam the face, and delay that by over 100 K. IrCl3 (which is assumed to be as volatile as IrI3) leaves as fast as its vapour pressure in the model allows at 525 to 625 °C in rev-vdW-DF2; 575 to 650 °C in r²SCAN+rVV10; 550 to 650 °C in optB88-vdW. That rate is an upper bound, and the pressure can be several powers of ten off, so any etching, onset or end of growth there is unsure.", "RPBE": 473.0}, {"member": "IrCl3", "note": "None up to 923 K in optB88-vdW. With shared crowding, 473 K. The cycles already deposit from 398 K in rev-vdW-DF2 (solid C), 423 K in r²SCAN+rVV10 (solid C) and 398 K in optB88-vdW (solid C), and only the favouring of that solid keeps this from counting. How much of it would form wasn't calculated. At 225 °C rev-vdW-DF2 favours solid C after SiH(CH3)3, by 1.16 eV an atom. The model keeps such atoms on top, for another dose to remove, so a real film may be less pure, or that solid. In rev-vdW-DF2, if it is as volatile as IrI3, IrCl3's dose is over 10,000 times its vapour pressure at 50 to 600 °C, so it would probably just condense there. The model doesn't let it, so any growth there may be false. Whether the film grows up to 400 °C in rev-vdW-DF2 is reversed if a metal atom can join or leave the film with one halogen, as at a kink.", "rev-vdW-DF2": 498.0, "r²SCAN+rVV10": 523.0, "RPBE": 473.0}, {"member": "IrF6", "note": "None up to 923 K in rev-vdW-DF2, r²SCAN+rVV10, optB88-vdW and RPBE. With shared crowding, 798 K. The cycles already deposit from 673 K in rev-vdW-DF2 (solid C), 723 K in r²SCAN+rVV10 (solid C) and 648 K in optB88-vdW (solid C), and only the favouring of that solid keeps this from counting. How much of it would form wasn't calculated. Up to 400 °C the film is etched as IrF4 in only some functionals (375 to 400 °C in RPBE), so that may be their error."}]}, {"quantity": "the lowest temperature at which the precursor by itself goes on depositing its metal, or a carbide, nitride, oxide or phosphide of it, in K", "methods_and_checks": ["Our own mean-field simulations of thermal ALD on one face of the film, every 25 °C from 50 to 650 °C, with rate constants from plane-wave DFT: rev-vdW-DF2's structures and vibrations, and each functional's single points. Doses are 10 Pa of the precursor for 2 s and 100 Pa of each co-reactant for 10 s. optB88-vdW is close kin to rev-vdW-DF2, and RPBE has no dispersion, which can give a molecule a false barrier to landing. The model has only the film's own surface and buries free carbon only where a quantity says so, so it can miss the decomposition that ends a real window. It assumes that by-products never return, so that an uphill cycle can run, that a dose of Si or B limits itself, and that just one layer of a compound film can react in a cycle, and mixes freely. It also assumes that H and a co-reactant's own species don't crowd the precursor's, though in DFT's layers they do. Many windows rest on that, so a note gives rev-vdW-DF2's value with shared crowding where it differs. Each cycle has its own list of steps, whose choice can change a carbon-bearing precursor's growth hundreds of times, and decide whether there is any. A full layer can jam, since a step's products need their whole size in it, which can give a false lack of growth. Growth can be very sensitive to those sizes: making one residue 7% smaller cut one cycle's a hundredfold, and giving fragments that differ only in H their own sizes, in place of one, moved some onsets by over 200 K, in several functionals alike. Growth counts as the film's where it's near its composition, the precursor doesn't go on depositing with its residues, and no one foreign solid stays favoured, with over one atom a nm² of its foreign elements on the face, through all the doses (in unlimited growth, the precursor's) of the last cycle, or of most of the last ones where they swing. One usually is after some dose, so a real film may be impure. Growth doesn't count as self-limited where a longer dose of the precursor, or of a co-reactant with Al or Zn, was found to raise the deposit steeply, to several layers. All four functionals put every checked deposition from a halide, a carbonyl or RuO4 too far uphill, by about half of its enthalpy's mean size, so a lack of growth, or etching, may be false even where they agree. This model missed our pass mark against published processes (70% of each outcome right, and temperatures within 50 K, better than guessing their median and 75% in order). So did an earlier version, whose cases guided its changes. It ran at its own doses, on flat faces, and is fitted to no case, but wasn't built blind to any. Growth counted, self-limited or not, at any temperature that the paper tried, unless one foreign solid stayed favoured. The figures are rev-vdW-DF2's. Its new cases are too few for a pass. Of 6 processes that grew the metal, it grew it in 3, but all of those are just old cases with one more dose. In 6 that grew an oxide or a nitride, it grew no metal, but nothing else either. For 7 precursors, its temperatures of decomposition were a mean 219 K from the published ones (42% of the absolute temperature; +162 K with its sign), or 120 K (23%; +40 K) if their carbon can become graphite, against 85 K for guessing their median. Many of the published ones are only upper bounds, and one is disputed. On the old cases, which are no test of the changes, it grew the metal in 19 of the 24 that did (RPBE in 4, and rev-vdW-DF2 in 2 if every adsorbate crowds every other), and wrongly in 3 of the 11 that didn't. It was off by 78 K (16%; +58 K) in 18 lowest reported temperatures of growth, against 47 K for guessing, and by 267 K (50%; +255 K) in 8 of decomposition, or 126 K (24%; +37 K) with graphite, against 86 K. Temperatures outside 50 to 650 °C count as those ends, and without graphite 9 of the 15 precursors didn't decompose below 650 °C. Most of the processes that grew the metal burn the ligands of Ru, Rh or Ir, and none confirms the model's growth from a chloride, or of a silicide or an aluminide. The model also missed our pass mark on published processes for Co, Cu, Ni, Pt, W and four nitrides, with no silicide or aluminide among them. They were listed beforehand, but the model was then changed after runs on closely related cycles, and a few weren't calculated. In rev-vdW-DF2 it grew the metal in 13 of 15 that did (7 if every adsorbate crowds every other, and 4 in RPBE), though two of those were only a Cu precursor's own decomposition. The count stayed at 13 until more of nitrogen's steps were added, which made it 14, but that came after these results had been seen, so the gain is no test. It grew the metal in just 2 of 12 more that had been set aside as poorer tests. It grew a conducting nitride in 2 of 10 that did, and only from 450 °C. Of 28 that gave an oxide, another nitride or nothing, it wrongly grew the conductor in 11 (4 with that crowding), and nothing in 14. With O₂ or O₃ as the only co-reactant, all 12 processes of Co, Cu, Ni and W really gave oxides, but it gave the metal in 7. It was off by a mean 122 K (23% of the absolute temperature; +89 K with its sign) in 11 lowest reported temperatures of growth, most of all on the nitrides, against 79 K for guessing their median. In 11 temperatures of decomposition, many only bounds and none on Cu or Ni, it was off by 264 K (51%; +264 K), or 135 K (26%; +84 K) with graphite, against 66 K. Those figures count as 650 °C the 2 that didn't grow below that, and the 7 that didn't decompose (1 with graphite)."], "members": [{"member": "Ir(C2H4)2(acac)", "note": "No temperature can be given in RPBE. The precursor's carbon has no sink in the model's main runs, so any that stays shuts the face, and limits the growth by assumption. A lack of deposition by the precursor alone, or a window's upper end, is therefore no sign that it's stable. In the other limit, if its carbon can also become graphite with no barrier, which may be too easy, the precursor alone first goes on depositing at 150 °C in rev-vdW-DF2. Only bare C atoms and chains become graphite, so any other fragments can jam the face, and delay that by over 100 K.", "rev-vdW-DF2": 623.0, "r²SCAN+rVV10": 648.0, "optB88-vdW": 598.0}, {"member": "Ir(Me-amd)(CO)2", "note": "With shared crowding, 398 K. The precursor's carbon has no sink in the model's main runs, so any that stays shuts the face, and limits the growth by assumption. A lack of deposition by the precursor alone, or a window's upper end, is therefore no sign that it's stable. In the other limit, if its carbon can also become graphite with no barrier, which may be too easy, the precursor alone first goes on depositing at 175 °C in rev-vdW-DF2. Only bare C atoms and chains become graphite, so any other fragments can jam the face, and delay that by over 100 K.", "rev-vdW-DF2": 523.0, "r²SCAN+rVV10": 548.0, "optB88-vdW": 448.0, "RPBE": 473.0}, {"member": "Ir(acac)(CO)2", "note": "No temperature can be given in RPBE. The precursor's carbon has no sink in the model's main runs, so any that stays shuts the face, and limits the growth by assumption. A lack of deposition by the precursor alone, or a window's upper end, is therefore no sign that it's stable. In the other limit, if its carbon can also become graphite with no barrier, which may be too easy, the precursor alone first goes on depositing at 175 °C in rev-vdW-DF2. Only bare C atoms and chains become graphite, so any other fragments can jam the face, and delay that by over 100 K.", "rev-vdW-DF2": 573.0, "r²SCAN+rVV10": 598.0, "optB88-vdW": 573.0}, {"member": "Ir(acac)3", "note": "No temperature can be given in rev-vdW-DF2, r²SCAN+rVV10, optB88-vdW and RPBE. The precursor's carbon has no sink in the model's main runs, so any that stays shuts the face, and limits the growth by assumption. A lack of deposition by the precursor alone, or a window's upper end, is therefore no sign that it's stable. In the other limit, if its carbon can also become graphite with no barrier, which may be too easy, the precursor alone first goes on depositing at 225 °C in rev-vdW-DF2. Only bare C atoms and chains become graphite, so any other fragments can jam the face, and delay that by over 100 K."}, {"member": "Ir(hfac)(CO)2", "note": "No temperature can be given in rev-vdW-DF2, r²SCAN+rVV10, optB88-vdW and RPBE. The precursor's carbon has no sink in the model's main runs, so any that stays shuts the face, and limits the growth by assumption. A lack of deposition by the precursor alone, or a window's upper end, is therefore no sign that it's stable. In the other limit, if its carbon can also become graphite with no barrier, which may be too easy, the precursor alone still stops up to 650 °C in rev-vdW-DF2. Other residues, or fragments that don't reach bare C, can still shut the face, so that is no sign of stability either."}, {"member": "IrCl(CO)3", "note": "The precursor's carbon has no sink in the model's main runs, so any that stays shuts the face, and limits the growth by assumption. A lack of deposition by the precursor alone, or a window's upper end, is therefore no sign that it's stable. In the other limit, if its carbon can also become graphite with no barrier, which may be too easy, the precursor alone first goes on depositing at 200 °C in rev-vdW-DF2. Only bare C atoms and chains become graphite, so any other fragments can jam the face, and delay that by over 100 K. IrCl3 (which is assumed to be as volatile as IrI3) leaves as fast as its vapour pressure in the model allows at 525 to 600 °C in rev-vdW-DF2; 575 to 650 °C in r²SCAN+rVV10; 550 to 650 °C in optB88-vdW. That rate is an upper bound, and the pressure can be several powers of ten off, so any etching, onset or end of growth there is unsure.", "rev-vdW-DF2": 473.0, "r²SCAN+rVV10": 523.0, "optB88-vdW": 498.0, "RPBE": 498.0}, {"member": "IrCl3", "note": "In rev-vdW-DF2, if it is as volatile as IrI3, IrCl3's dose is over 10,000 times its vapour pressure at 50 to 600 °C, so it would probably just condense there. The model doesn't let it, so any growth there may be false.", "rev-vdW-DF2": 498.0, "r²SCAN+rVV10": 548.0, "optB88-vdW": 498.0, "RPBE": 498.0}, {"member": "IrF6", "note": "None up to 923 K in rev-vdW-DF2, r²SCAN+rVV10, optB88-vdW and RPBE."}], "agreement": {"margin": 25.0, "all methods but RPBE": {"on_each_member's_sign": {"agree": 5, "disagree": 0}, "on_each_pair's_order": {"agree": 6, "disagree": 1, "too_close_to_tell": 3}}, "all methods": {"on_each_member's_sign": {"agree": 5, "disagree": 0}, "on_each_pair's_order": {"agree": 6, "disagree": 1, "too_close_to_tell": 3}}, "r²SCAN+rVV10 against rev-vdW-DF2": {"on_each_member's_sign": {"agree": 5, "disagree": 0}, "on_each_pair's_order": {"agree": 7, "disagree": 0, "too_close_to_tell": 3}, "mean_difference": 35.0, "mean_absolute_difference_as_percent_of_the_mean_size": 6.5, "mean_absolute_difference_in_changes_between_members_as_percent_of_their_mean_size": 20.0}, "optB88-vdW against rev-vdW-DF2": {"on_each_member's_sign": {"agree": 5, "disagree": 0}, "on_each_pair's_order": {"agree": 6, "disagree": 1, "too_close_to_tell": 3}, "mean_difference": -15.0, "mean_absolute_difference_as_percent_of_the_mean_size": 4.6, "mean_absolute_difference_in_changes_between_members_as_percent_of_their_mean_size": 60.0}, "RPBE against rev-vdW-DF2": {"on_each_member's_sign": {"agree": 3, "disagree": 0}, "on_each_pair's_order": {"agree": 0, "disagree": 0, "too_close_to_tell": 3}, "mean_difference": -8.33, "mean_absolute_difference_as_percent_of_the_mean_size": 5.0, "mean_absolute_difference_in_changes_between_members_as_percent_of_their_mean_size": 150.0}}}, {"quantity": "the lowest temperature at which one dose of the precursor by itself leaves a C atom a nm² in broken ligands, in K", "methods_and_checks": ["Our own mean-field simulations of thermal ALD on one face of the film, every 25 °C from 50 to 650 °C, with rate constants from plane-wave DFT: rev-vdW-DF2's structures and vibrations, and each functional's single points. Doses are 10 Pa of the precursor for 2 s and 100 Pa of each co-reactant for 10 s. optB88-vdW is close kin to rev-vdW-DF2, and RPBE has no dispersion, which can give a molecule a false barrier to landing. The model has only the film's own surface and buries free carbon only where a quantity says so, so it can miss the decomposition that ends a real window. It assumes that by-products never return, so that an uphill cycle can run, that a dose of Si or B limits itself, and that just one layer of a compound film can react in a cycle, and mixes freely. It also assumes that H and a co-reactant's own species don't crowd the precursor's, though in DFT's layers they do. Many windows rest on that, so a note gives rev-vdW-DF2's value with shared crowding where it differs. Each cycle has its own list of steps, whose choice can change a carbon-bearing precursor's growth hundreds of times, and decide whether there is any. A full layer can jam, since a step's products need their whole size in it, which can give a false lack of growth. Growth can be very sensitive to those sizes: making one residue 7% smaller cut one cycle's a hundredfold, and giving fragments that differ only in H their own sizes, in place of one, moved some onsets by over 200 K, in several functionals alike. Growth counts as the film's where it's near its composition, the precursor doesn't go on depositing with its residues, and no one foreign solid stays favoured, with over one atom a nm² of its foreign elements on the face, through all the doses (in unlimited growth, the precursor's) of the last cycle, or of most of the last ones where they swing. One usually is after some dose, so a real film may be impure. Growth doesn't count as self-limited where a longer dose of the precursor, or of a co-reactant with Al or Zn, was found to raise the deposit steeply, to several layers. All four functionals put every checked deposition from a halide, a carbonyl or RuO4 too far uphill, by about half of its enthalpy's mean size, so a lack of growth, or etching, may be false even where they agree. This model missed our pass mark against published processes (70% of each outcome right, and temperatures within 50 K, better than guessing their median and 75% in order). So did an earlier version, whose cases guided its changes. It ran at its own doses, on flat faces, and is fitted to no case, but wasn't built blind to any. Growth counted, self-limited or not, at any temperature that the paper tried, unless one foreign solid stayed favoured. The figures are rev-vdW-DF2's. Its new cases are too few for a pass. Of 6 processes that grew the metal, it grew it in 3, but all of those are just old cases with one more dose. In 6 that grew an oxide or a nitride, it grew no metal, but nothing else either. For 7 precursors, its temperatures of decomposition were a mean 219 K from the published ones (42% of the absolute temperature; +162 K with its sign), or 120 K (23%; +40 K) if their carbon can become graphite, against 85 K for guessing their median. Many of the published ones are only upper bounds, and one is disputed. On the old cases, which are no test of the changes, it grew the metal in 19 of the 24 that did (RPBE in 4, and rev-vdW-DF2 in 2 if every adsorbate crowds every other), and wrongly in 3 of the 11 that didn't. It was off by 78 K (16%; +58 K) in 18 lowest reported temperatures of growth, against 47 K for guessing, and by 267 K (50%; +255 K) in 8 of decomposition, or 126 K (24%; +37 K) with graphite, against 86 K. Temperatures outside 50 to 650 °C count as those ends, and without graphite 9 of the 15 precursors didn't decompose below 650 °C. Most of the processes that grew the metal burn the ligands of Ru, Rh or Ir, and none confirms the model's growth from a chloride, or of a silicide or an aluminide. The model also missed our pass mark on published processes for Co, Cu, Ni, Pt, W and four nitrides, with no silicide or aluminide among them. They were listed beforehand, but the model was then changed after runs on closely related cycles, and a few weren't calculated. In rev-vdW-DF2 it grew the metal in 13 of 15 that did (7 if every adsorbate crowds every other, and 4 in RPBE), though two of those were only a Cu precursor's own decomposition. The count stayed at 13 until more of nitrogen's steps were added, which made it 14, but that came after these results had been seen, so the gain is no test. It grew the metal in just 2 of 12 more that had been set aside as poorer tests. It grew a conducting nitride in 2 of 10 that did, and only from 450 °C. Of 28 that gave an oxide, another nitride or nothing, it wrongly grew the conductor in 11 (4 with that crowding), and nothing in 14. With O₂ or O₃ as the only co-reactant, all 12 processes of Co, Cu, Ni and W really gave oxides, but it gave the metal in 7. It was off by a mean 122 K (23% of the absolute temperature; +89 K with its sign) in 11 lowest reported temperatures of growth, most of all on the nitrides, against 79 K for guessing their median. In 11 temperatures of decomposition, many only bounds and none on Cu or Ni, it was off by 264 K (51%; +264 K), or 135 K (26%; +84 K) with graphite, against 66 K. Those figures count as 650 °C the 2 that didn't grow below that, and the 7 that didn't decompose (1 with graphite)."], "members": [{"member": "Ir(C2H4)2(acac)", "note": "None up to 923 K in RPBE. Perhaps lower in rev-vdW-DF2, r²SCAN+rVV10 and optB88-vdW. The precursor's carbon has no sink in the model's main runs, so any that stays shuts the face, and limits the growth by assumption. A lack of deposition by the precursor alone, or a window's upper end, is therefore no sign that it's stable. In the other limit, if its carbon can also become graphite with no barrier, which may be too easy, the precursor alone first goes on depositing at 150 °C in rev-vdW-DF2. Only bare C atoms and chains become graphite, so any other fragments can jam the face, and delay that by over 100 K.", "rev-vdW-DF2": 323.0, "r²SCAN+rVV10": 323.0, "optB88-vdW": 323.0}, {"member": "Ir(Me-amd)(CO)2", "note": "Perhaps lower in rev-vdW-DF2, r²SCAN+rVV10 and optB88-vdW. The precursor's carbon has no sink in the model's main runs, so any that stays shuts the face, and limits the growth by assumption. A lack of deposition by the precursor alone, or a window's upper end, is therefore no sign that it's stable. In the other limit, if its carbon can also become graphite with no barrier, which may be too easy, the precursor alone first goes on depositing at 175 °C in rev-vdW-DF2. Only bare C atoms and chains become graphite, so any other fragments can jam the face, and delay that by over 100 K.", "rev-vdW-DF2": 323.0, "r²SCAN+rVV10": 323.0, "optB88-vdW": 323.0, "RPBE": 448.0}, {"member": "Ir(acac)(CO)2", "note": "None up to 923 K in RPBE. Perhaps lower in rev-vdW-DF2, r²SCAN+rVV10 and optB88-vdW. The precursor's carbon has no sink in the model's main runs, so any that stays shuts the face, and limits the growth by assumption. A lack of deposition by the precursor alone, or a window's upper end, is therefore no sign that it's stable. In the other limit, if its carbon can also become graphite with no barrier, which may be too easy, the precursor alone first goes on depositing at 175 °C in rev-vdW-DF2. Only bare C atoms and chains become graphite, so any other fragments can jam the face, and delay that by over 100 K.", "rev-vdW-DF2": 323.0, "r²SCAN+rVV10": 323.0, "optB88-vdW": 323.0}, {"member": "Ir(acac)3", "note": "None up to 923 K in RPBE. Perhaps lower in rev-vdW-DF2, r²SCAN+rVV10 and optB88-vdW. The precursor's carbon has no sink in the model's main runs, so any that stays shuts the face, and limits the growth by assumption. A lack of deposition by the precursor alone, or a window's upper end, is therefore no sign that it's stable. In the other limit, if its carbon can also become graphite with no barrier, which may be too easy, the precursor alone first goes on depositing at 225 °C in rev-vdW-DF2. Only bare C atoms and chains become graphite, so any other fragments can jam the face, and delay that by over 100 K.", "rev-vdW-DF2": 323.0, "r²SCAN+rVV10": 323.0, "optB88-vdW": 323.0}, {"member": "Ir(hfac)(CO)2", "note": "None up to 923 K in RPBE. Perhaps lower in rev-vdW-DF2, r²SCAN+rVV10 and optB88-vdW. The precursor's carbon has no sink in the model's main runs, so any that stays shuts the face, and limits the growth by assumption. A lack of deposition by the precursor alone, or a window's upper end, is therefore no sign that it's stable. In the other limit, if its carbon can also become graphite with no barrier, which may be too easy, the precursor alone still stops up to 650 °C in rev-vdW-DF2. Other residues, or fragments that don't reach bare C, can still shut the face, so that is no sign of stability either.", "rev-vdW-DF2": 323.0, "r²SCAN+rVV10": 323.0, "optB88-vdW": 323.0}, {"member": "IrCl(CO)3", "note": "None up to 923 K in rev-vdW-DF2, r²SCAN+rVV10, optB88-vdW and RPBE. The precursor's carbon has no sink in the model's main runs, so any that stays shuts the face, and limits the growth by assumption. A lack of deposition by the precursor alone, or a window's upper end, is therefore no sign that it's stable. In the other limit, if its carbon can also become graphite with no barrier, which may be too easy, the precursor alone first goes on depositing at 200 °C in rev-vdW-DF2. Only bare C atoms and chains become graphite, so any other fragments can jam the face, and delay that by over 100 K. IrCl3 (which is assumed to be as volatile as IrI3) leaves as fast as its vapour pressure in the model allows at 525 to 600 °C in rev-vdW-DF2; 575 to 650 °C in r²SCAN+rVV10; 550 to 650 °C in optB88-vdW. That rate is an upper bound, and the pressure can be several powers of ten off, so any etching, onset or end of growth there is unsure."}], "agreement": {"margin": 25.0, "all methods but RPBE": {"on_each_member's_sign": {"agree": 5, "disagree": 0}, "on_each_pair's_order": {"agree": 0, "disagree": 0, "too_close_to_tell": 10}}, "all methods": {"on_each_member's_sign": {"agree": 5, "disagree": 0}, "on_each_pair's_order": {"agree": 0, "disagree": 0, "too_close_to_tell": 10}}, "r²SCAN+rVV10 against rev-vdW-DF2": {"on_each_member's_sign": {"agree": 5, "disagree": 0}, "on_each_pair's_order": {"agree": 0, "disagree": 0, "too_close_to_tell": 10}, "mean_difference": 0.0, "mean_absolute_difference_as_percent_of_the_mean_size": 0.0, "mean_absolute_difference_in_changes_between_members_as_percent_of_their_mean_size": null}, "optB88-vdW against rev-vdW-DF2": {"on_each_member's_sign": {"agree": 5, "disagree": 0}, "on_each_pair's_order": {"agree": 0, "disagree": 0, "too_close_to_tell": 10}, "mean_difference": 0.0, "mean_absolute_difference_as_percent_of_the_mean_size": 0.0, "mean_absolute_difference_in_changes_between_members_as_percent_of_their_mean_size": null}}}, {"quantity": "the lowest temperature at which the precursor by itself goes on depositing if its carbon can also become graphite with no barrier, in K", "methods_and_checks": ["Our own mean-field simulations of thermal ALD on one face of the film, every 25 °C from 50 to 650 °C, with rate constants from plane-wave DFT: rev-vdW-DF2's structures and vibrations, and each functional's single points. Doses are 10 Pa of the precursor for 2 s and 100 Pa of each co-reactant for 10 s. optB88-vdW is close kin to rev-vdW-DF2, and RPBE has no dispersion, which can give a molecule a false barrier to landing. The model has only the film's own surface and buries free carbon only where a quantity says so, so it can miss the decomposition that ends a real window. It assumes that by-products never return, so that an uphill cycle can run, that a dose of Si or B limits itself, and that just one layer of a compound film can react in a cycle, and mixes freely. It also assumes that H and a co-reactant's own species don't crowd the precursor's, though in DFT's layers they do. Many windows rest on that, so a note gives rev-vdW-DF2's value with shared crowding where it differs. Each cycle has its own list of steps, whose choice can change a carbon-bearing precursor's growth hundreds of times, and decide whether there is any. A full layer can jam, since a step's products need their whole size in it, which can give a false lack of growth. Growth can be very sensitive to those sizes: making one residue 7% smaller cut one cycle's a hundredfold, and giving fragments that differ only in H their own sizes, in place of one, moved some onsets by over 200 K, in several functionals alike. Growth counts as the film's where it's near its composition, the precursor doesn't go on depositing with its residues, and no one foreign solid stays favoured, with over one atom a nm² of its foreign elements on the face, through all the doses (in unlimited growth, the precursor's) of the last cycle, or of most of the last ones where they swing. One usually is after some dose, so a real film may be impure. Growth doesn't count as self-limited where a longer dose of the precursor, or of a co-reactant with Al or Zn, was found to raise the deposit steeply, to several layers. All four functionals put every checked deposition from a halide, a carbonyl or RuO4 too far uphill, by about half of its enthalpy's mean size, so a lack of growth, or etching, may be false even where they agree. This model missed our pass mark against published processes (70% of each outcome right, and temperatures within 50 K, better than guessing their median and 75% in order). So did an earlier version, whose cases guided its changes. It ran at its own doses, on flat faces, and is fitted to no case, but wasn't built blind to any. Growth counted, self-limited or not, at any temperature that the paper tried, unless one foreign solid stayed favoured. The figures are rev-vdW-DF2's. Its new cases are too few for a pass. Of 6 processes that grew the metal, it grew it in 3, but all of those are just old cases with one more dose. In 6 that grew an oxide or a nitride, it grew no metal, but nothing else either. For 7 precursors, its temperatures of decomposition were a mean 219 K from the published ones (42% of the absolute temperature; +162 K with its sign), or 120 K (23%; +40 K) if their carbon can become graphite, against 85 K for guessing their median. Many of the published ones are only upper bounds, and one is disputed. On the old cases, which are no test of the changes, it grew the metal in 19 of the 24 that did (RPBE in 4, and rev-vdW-DF2 in 2 if every adsorbate crowds every other), and wrongly in 3 of the 11 that didn't. It was off by 78 K (16%; +58 K) in 18 lowest reported temperatures of growth, against 47 K for guessing, and by 267 K (50%; +255 K) in 8 of decomposition, or 126 K (24%; +37 K) with graphite, against 86 K. Temperatures outside 50 to 650 °C count as those ends, and without graphite 9 of the 15 precursors didn't decompose below 650 °C. Most of the processes that grew the metal burn the ligands of Ru, Rh or Ir, and none confirms the model's growth from a chloride, or of a silicide or an aluminide. The model also missed our pass mark on published processes for Co, Cu, Ni, Pt, W and four nitrides, with no silicide or aluminide among them. They were listed beforehand, but the model was then changed after runs on closely related cycles, and a few weren't calculated. In rev-vdW-DF2 it grew the metal in 13 of 15 that did (7 if every adsorbate crowds every other, and 4 in RPBE), though two of those were only a Cu precursor's own decomposition. The count stayed at 13 until more of nitrogen's steps were added, which made it 14, but that came after these results had been seen, so the gain is no test. It grew the metal in just 2 of 12 more that had been set aside as poorer tests. It grew a conducting nitride in 2 of 10 that did, and only from 450 °C. Of 28 that gave an oxide, another nitride or nothing, it wrongly grew the conductor in 11 (4 with that crowding), and nothing in 14. With O₂ or O₃ as the only co-reactant, all 12 processes of Co, Cu, Ni and W really gave oxides, but it gave the metal in 7. It was off by a mean 122 K (23% of the absolute temperature; +89 K with its sign) in 11 lowest reported temperatures of growth, most of all on the nitrides, against 79 K for guessing their median. In 11 temperatures of decomposition, many only bounds and none on Cu or Ni, it was off by 264 K (51%; +264 K), or 135 K (26%; +84 K) with graphite, against 66 K. Those figures count as 650 °C the 2 that didn't grow below that, and the 7 that didn't decompose (1 with graphite)."], "members": [{"member": "Ir(C2H4)2(acac)", "note": "No temperature can be given in RPBE. With shared crowding, 448 K. The precursor's carbon has no sink in the model's main runs, so any that stays shuts the face, and limits the growth by assumption. A lack of deposition by the precursor alone, or a window's upper end, is therefore no sign that it's stable. In the other limit, if its carbon can also become graphite with no barrier, which may be too easy, the precursor alone first goes on depositing at 150 °C in rev-vdW-DF2. Only bare C atoms and chains become graphite, so any other fragments can jam the face, and delay that by over 100 K.", "rev-vdW-DF2": 423.0, "r²SCAN+rVV10": 473.0, "optB88-vdW": 423.0}, {"member": "Ir(Me-amd)(CO)2", "note": "With shared crowding, 398 K. The precursor's carbon has no sink in the model's main runs, so any that stays shuts the face, and limits the growth by assumption. A lack of deposition by the precursor alone, or a window's upper end, is therefore no sign that it's stable. In the other limit, if its carbon can also become graphite with no barrier, which may be too easy, the precursor alone first goes on depositing at 175 °C in rev-vdW-DF2. Only bare C atoms and chains become graphite, so any other fragments can jam the face, and delay that by over 100 K.", "rev-vdW-DF2": 448.0, "r²SCAN+rVV10": 498.0, "optB88-vdW": 448.0, "RPBE": 473.0}, {"member": "Ir(acac)(CO)2", "note": "The precursor's carbon has no sink in the model's main runs, so any that stays shuts the face, and limits the growth by assumption. A lack of deposition by the precursor alone, or a window's upper end, is therefore no sign that it's stable. In the other limit, if its carbon can also become graphite with no barrier, which may be too easy, the precursor alone first goes on depositing at 175 °C in rev-vdW-DF2. Only bare C atoms and chains become graphite, so any other fragments can jam the face, and delay that by over 100 K.", "rev-vdW-DF2": 448.0, "r²SCAN+rVV10": 473.0, "optB88-vdW": 448.0, "RPBE": 523.0}, {"member": "Ir(acac)3", "note": "No temperature can be given in RPBE. The precursor's carbon has no sink in the model's main runs, so any that stays shuts the face, and limits the growth by assumption. A lack of deposition by the precursor alone, or a window's upper end, is therefore no sign that it's stable. In the other limit, if its carbon can also become graphite with no barrier, which may be too easy, the precursor alone first goes on depositing at 225 °C in rev-vdW-DF2. Only bare C atoms and chains become graphite, so any other fragments can jam the face, and delay that by over 100 K.", "rev-vdW-DF2": 498.0, "r²SCAN+rVV10": 548.0, "optB88-vdW": 498.0}, {"member": "Ir(hfac)(CO)2", "note": "No temperature can be given in rev-vdW-DF2, r²SCAN+rVV10, optB88-vdW and RPBE. The precursor's carbon has no sink in the model's main runs, so any that stays shuts the face, and limits the growth by assumption. A lack of deposition by the precursor alone, or a window's upper end, is therefore no sign that it's stable. In the other limit, if its carbon can also become graphite with no barrier, which may be too easy, the precursor alone still stops up to 650 °C in rev-vdW-DF2. Other residues, or fragments that don't reach bare C, can still shut the face, so that is no sign of stability either."}, {"member": "IrCl(CO)3", "note": "The precursor's carbon has no sink in the model's main runs, so any that stays shuts the face, and limits the growth by assumption. A lack of deposition by the precursor alone, or a window's upper end, is therefore no sign that it's stable. In the other limit, if its carbon can also become graphite with no barrier, which may be too easy, the precursor alone first goes on depositing at 200 °C in rev-vdW-DF2. Only bare C atoms and chains become graphite, so any other fragments can jam the face, and delay that by over 100 K. IrCl3 (which is assumed to be as volatile as IrI3) leaves as fast as its vapour pressure in the model allows at 525 to 600 °C in rev-vdW-DF2; 575 to 650 °C in r²SCAN+rVV10; 550 to 650 °C in optB88-vdW. That rate is an upper bound, and the pressure can be several powers of ten off, so any etching, onset or end of growth there is unsure.", "rev-vdW-DF2": 473.0, "r²SCAN+rVV10": 523.0, "optB88-vdW": 498.0, "RPBE": 498.0}], "agreement": {"margin": 25.0, "all methods but RPBE": {"on_each_member's_sign": {"agree": 5, "disagree": 0}, "on_each_pair's_order": {"agree": 4, "disagree": 0, "too_close_to_tell": 6}}, "all methods": {"on_each_member's_sign": {"agree": 5, "disagree": 0}, "on_each_pair's_order": {"agree": 4, "disagree": 0, "too_close_to_tell": 6}}, "r²SCAN+rVV10 against rev-vdW-DF2": {"on_each_member's_sign": {"agree": 5, "disagree": 0}, "on_each_pair's_order": {"agree": 4, "disagree": 0, "too_close_to_tell": 6}, "mean_difference": 45.0, "mean_absolute_difference_as_percent_of_the_mean_size": 9.8, "mean_absolute_difference_in_changes_between_members_as_percent_of_their_mean_size": 28.6}, "optB88-vdW against rev-vdW-DF2": {"on_each_member's_sign": {"agree": 5, "disagree": 0}, "on_each_pair's_order": {"agree": 4, "disagree": 0, "too_close_to_tell": 6}, "mean_difference": 5.0, "mean_absolute_difference_as_percent_of_the_mean_size": 1.1, "mean_absolute_difference_in_changes_between_members_as_percent_of_their_mean_size": 28.6}, "RPBE against rev-vdW-DF2": {"on_each_member's_sign": {"agree": 3, "disagree": 0}, "on_each_pair's_order": {"agree": 0, "disagree": 0, "too_close_to_tell": 3}, "mean_difference": 41.7, "mean_absolute_difference_as_percent_of_the_mean_size": 9.1, "mean_absolute_difference_in_changes_between_members_as_percent_of_their_mean_size": null}}}, {"quantity": "the width of the film's window of self-limited growth up to 400 °C, in K (25 for each temperature in it)", "methods_and_checks": ["Our own mean-field simulations of thermal ALD on one face of the film, every 25 °C from 50 to 650 °C, with rate constants from plane-wave DFT: rev-vdW-DF2's structures and vibrations, and each functional's single points. Doses are 10 Pa of the precursor for 2 s and 100 Pa of each co-reactant for 10 s. optB88-vdW is close kin to rev-vdW-DF2, and RPBE has no dispersion, which can give a molecule a false barrier to landing. The model has only the film's own surface and buries free carbon only where a quantity says so, so it can miss the decomposition that ends a real window. It assumes that by-products never return, so that an uphill cycle can run, that a dose of Si or B limits itself, and that just one layer of a compound film can react in a cycle, and mixes freely. It also assumes that H and a co-reactant's own species don't crowd the precursor's, though in DFT's layers they do. Many windows rest on that, so a note gives rev-vdW-DF2's value with shared crowding where it differs. Each cycle has its own list of steps, whose choice can change a carbon-bearing precursor's growth hundreds of times, and decide whether there is any. A full layer can jam, since a step's products need their whole size in it, which can give a false lack of growth. Growth can be very sensitive to those sizes: making one residue 7% smaller cut one cycle's a hundredfold, and giving fragments that differ only in H their own sizes, in place of one, moved some onsets by over 200 K, in several functionals alike. Growth counts as the film's where it's near its composition, the precursor doesn't go on depositing with its residues, and no one foreign solid stays favoured, with over one atom a nm² of its foreign elements on the face, through all the doses (in unlimited growth, the precursor's) of the last cycle, or of most of the last ones where they swing. One usually is after some dose, so a real film may be impure. Growth doesn't count as self-limited where a longer dose of the precursor, or of a co-reactant with Al or Zn, was found to raise the deposit steeply, to several layers. All four functionals put every checked deposition from a halide, a carbonyl or RuO4 too far uphill, by about half of its enthalpy's mean size, so a lack of growth, or etching, may be false even where they agree. This model missed our pass mark against published processes (70% of each outcome right, and temperatures within 50 K, better than guessing their median and 75% in order). So did an earlier version, whose cases guided its changes. It ran at its own doses, on flat faces, and is fitted to no case, but wasn't built blind to any. Growth counted, self-limited or not, at any temperature that the paper tried, unless one foreign solid stayed favoured. The figures are rev-vdW-DF2's. Its new cases are too few for a pass. Of 6 processes that grew the metal, it grew it in 3, but all of those are just old cases with one more dose. In 6 that grew an oxide or a nitride, it grew no metal, but nothing else either. For 7 precursors, its temperatures of decomposition were a mean 219 K from the published ones (42% of the absolute temperature; +162 K with its sign), or 120 K (23%; +40 K) if their carbon can become graphite, against 85 K for guessing their median. Many of the published ones are only upper bounds, and one is disputed. On the old cases, which are no test of the changes, it grew the metal in 19 of the 24 that did (RPBE in 4, and rev-vdW-DF2 in 2 if every adsorbate crowds every other), and wrongly in 3 of the 11 that didn't. It was off by 78 K (16%; +58 K) in 18 lowest reported temperatures of growth, against 47 K for guessing, and by 267 K (50%; +255 K) in 8 of decomposition, or 126 K (24%; +37 K) with graphite, against 86 K. Temperatures outside 50 to 650 °C count as those ends, and without graphite 9 of the 15 precursors didn't decompose below 650 °C. Most of the processes that grew the metal burn the ligands of Ru, Rh or Ir, and none confirms the model's growth from a chloride, or of a silicide or an aluminide. The model also missed our pass mark on published processes for Co, Cu, Ni, Pt, W and four nitrides, with no silicide or aluminide among them. They were listed beforehand, but the model was then changed after runs on closely related cycles, and a few weren't calculated. In rev-vdW-DF2 it grew the metal in 13 of 15 that did (7 if every adsorbate crowds every other, and 4 in RPBE), though two of those were only a Cu precursor's own decomposition. The count stayed at 13 until more of nitrogen's steps were added, which made it 14, but that came after these results had been seen, so the gain is no test. It grew the metal in just 2 of 12 more that had been set aside as poorer tests. It grew a conducting nitride in 2 of 10 that did, and only from 450 °C. Of 28 that gave an oxide, another nitride or nothing, it wrongly grew the conductor in 11 (4 with that crowding), and nothing in 14. With O₂ or O₃ as the only co-reactant, all 12 processes of Co, Cu, Ni and W really gave oxides, but it gave the metal in 7. It was off by a mean 122 K (23% of the absolute temperature; +89 K with its sign) in 11 lowest reported temperatures of growth, most of all on the nitrides, against 79 K for guessing their median. In 11 temperatures of decomposition, many only bounds and none on Cu or Ni, it was off by 264 K (51%; +264 K), or 135 K (26%; +84 K) with graphite, against 66 K. Those figures count as 650 °C the 2 that didn't grow below that, and the 7 that didn't decompose (1 with graphite)."], "members": [{"member": "Ir(C2H4)2(acac)", "note": "The precursor's carbon has no sink in the model's main runs, so any that stays shuts the face, and limits the growth by assumption. A lack of deposition by the precursor alone, or a window's upper end, is therefore no sign that it's stable. In the other limit, if its carbon can also become graphite with no barrier, which may be too easy, the precursor alone first goes on depositing at 150 °C in rev-vdW-DF2. Only bare C atoms and chains become graphite, so any other fragments can jam the face, and delay that by over 100 K.", "rev-vdW-DF2": 0.0, "r²SCAN+rVV10": 0.0, "optB88-vdW": 0.0, "RPBE": 0.0}, {"member": "Ir(Me-amd)(CO)2", "note": "The precursor's carbon has no sink in the model's main runs, so any that stays shuts the face, and limits the growth by assumption. A lack of deposition by the precursor alone, or a window's upper end, is therefore no sign that it's stable. In the other limit, if its carbon can also become graphite with no barrier, which may be too easy, the precursor alone first goes on depositing at 175 °C in rev-vdW-DF2. Only bare C atoms and chains become graphite, so any other fragments can jam the face, and delay that by over 100 K.", "rev-vdW-DF2": 0.0, "r²SCAN+rVV10": 0.0, "optB88-vdW": 0.0, "RPBE": 0.0}, {"member": "Ir(acac)(CO)2", "note": "The precursor's carbon has no sink in the model's main runs, so any that stays shuts the face, and limits the growth by assumption. A lack of deposition by the precursor alone, or a window's upper end, is therefore no sign that it's stable. In the other limit, if its carbon can also become graphite with no barrier, which may be too easy, the precursor alone first goes on depositing at 175 °C in rev-vdW-DF2. Only bare C atoms and chains become graphite, so any other fragments can jam the face, and delay that by over 100 K.", "rev-vdW-DF2": 0.0, "r²SCAN+rVV10": 0.0, "optB88-vdW": 0.0, "RPBE": 0.0}, {"member": "Ir(acac)3", "note": "The precursor's carbon has no sink in the model's main runs, so any that stays shuts the face, and limits the growth by assumption. A lack of deposition by the precursor alone, or a window's upper end, is therefore no sign that it's stable. In the other limit, if its carbon can also become graphite with no barrier, which may be too easy, the precursor alone first goes on depositing at 225 °C in rev-vdW-DF2. Only bare C atoms and chains become graphite, so any other fragments can jam the face, and delay that by over 100 K.", "rev-vdW-DF2": 0.0, "r²SCAN+rVV10": 0.0, "optB88-vdW": 0.0, "RPBE": 0.0}, {"member": "Ir(hfac)(CO)2", "note": "The precursor's carbon has no sink in the model's main runs, so any that stays shuts the face, and limits the growth by assumption. A lack of deposition by the precursor alone, or a window's upper end, is therefore no sign that it's stable. In the other limit, if its carbon can also become graphite with no barrier, which may be too easy, the precursor alone still stops up to 650 °C in rev-vdW-DF2. Other residues, or fragments that don't reach bare C, can still shut the face, so that is no sign of stability either.", "rev-vdW-DF2": 0.0, "r²SCAN+rVV10": 0.0, "optB88-vdW": 0.0, "RPBE": 0.0}, {"member": "IrCl(CO)3", "note": "The precursor's carbon has no sink in the model's main runs, so any that stays shuts the face, and limits the growth by assumption. A lack of deposition by the precursor alone, or a window's upper end, is therefore no sign that it's stable. In the other limit, if its carbon can also become graphite with no barrier, which may be too easy, the precursor alone first goes on depositing at 200 °C in rev-vdW-DF2. Only bare C atoms and chains become graphite, so any other fragments can jam the face, and delay that by over 100 K. IrCl3 (which is assumed to be as volatile as IrI3) leaves as fast as its vapour pressure in the model allows at 525 to 625 °C in rev-vdW-DF2; 575 to 650 °C in r²SCAN+rVV10; 550 to 650 °C in optB88-vdW. That rate is an upper bound, and the pressure can be several powers of ten off, so any etching, onset or end of growth there is unsure.", "rev-vdW-DF2": 0.0, "r²SCAN+rVV10": 0.0, "optB88-vdW": 0.0, "RPBE": 0.0}, {"member": "IrCl3", "note": "With shared crowding, 0 K. At 225 °C rev-vdW-DF2 favours solid C after SiH(CH3)3, by 1.16 eV an atom. The model keeps such atoms on top, for another dose to remove, so a real film may be less pure, or that solid. In rev-vdW-DF2, if it is as volatile as IrI3, IrCl3's dose is over 10,000 times its vapour pressure at 50 to 600 °C, so it would probably just condense there. The model doesn't let it, so any growth there may be false. Whether the film grows up to 400 °C in rev-vdW-DF2 is reversed if a metal atom can join or leave the film with one halogen, as at a kink.", "rev-vdW-DF2": 25.0, "r²SCAN+rVV10": 25.0, "optB88-vdW": 0.0, "RPBE": 0.0}, {"member": "IrF6", "note": "Up to 400 °C the film is etched as IrF4 in only some functionals (375 to 400 °C in RPBE), so that may be their error.", "rev-vdW-DF2": 0.0, "r²SCAN+rVV10": 0.0, "optB88-vdW": 0.0, "RPBE": 0.0}], "agreement": {"margin": 25.0, "all methods but RPBE": {"on_each_member's_sign": {"agree": 0, "disagree": 0, "too_close_to_tell": 8}, "on_each_pair's_order": {"agree": 0, "disagree": 0, "too_close_to_tell": 28}}, "all methods": {"on_each_member's_sign": {"agree": 0, "disagree": 0, "too_close_to_tell": 8}, "on_each_pair's_order": {"agree": 0, "disagree": 0, "too_close_to_tell": 28}}, "r²SCAN+rVV10 against rev-vdW-DF2": {"on_each_member's_sign": {"agree": 0, "disagree": 0, "too_close_to_tell": 8}, "on_each_pair's_order": {"agree": 0, "disagree": 0, "too_close_to_tell": 28}, "mean_difference": 0.0, "mean_absolute_difference_as_percent_of_the_mean_size": null, "mean_absolute_difference_in_changes_between_members_as_percent_of_their_mean_size": null}, "optB88-vdW against rev-vdW-DF2": {"on_each_member's_sign": {"agree": 0, "disagree": 0, "too_close_to_tell": 8}, "on_each_pair's_order": {"agree": 0, "disagree": 0, "too_close_to_tell": 28}, "mean_difference": -3.12, "mean_absolute_difference_as_percent_of_the_mean_size": null, "mean_absolute_difference_in_changes_between_members_as_percent_of_their_mean_size": null}, "RPBE against rev-vdW-DF2": {"on_each_member's_sign": {"agree": 0, "disagree": 0, "too_close_to_tell": 8}, "on_each_pair's_order": {"agree": 0, "disagree": 0, "too_close_to_tell": 28}, "mean_difference": -3.12, "mean_absolute_difference_as_percent_of_the_mean_size": null, "mean_absolute_difference_in_changes_between_members_as_percent_of_their_mean_size": null}}}]}